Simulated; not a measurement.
{"formula": "Zn2B2O5", "space_group": "P-1", "property": "dielectric response", "method": {"name": "r²SCAN perturbation theory, at 0 K", "program": "dft", "known_error": "In our tests against measurements, in r²SCAN, electronic permittivities of main-group and closed-shell compounds were typically 4% too high (65 crystals), and static ones under 20 were 4% off (85, mostly measured at room temperature)."}, "notes": ["The indices and the reflectance, at normal incidence, hold well below the gap and above the vibrations, and the polarisability is by Clausius and Mossotti's relation. A single permittivity is a mean over directions, and the single index and the reflectance follow from the mean electronic permittivity. The principal indices are listed lowest first, and the birefringence is their spread.", "Tensors have x along a and y in the plane of a and b, and a Born tensor is that of the atom at its site's listed position, with a row for each direction of the field. An element's sites are numbered in the structure's order.", "The listed frequencies are harmonic, at Γ and transverse, with each degenerate set given once. Stability away from Γ wasn't calculated.", "The remaining notes are on the crystal's structure and ground state.", "The gap in r²SCAN is typically 20 to 30% too narrow, by our tests."], "structure": {"cell": {"a": 3.157, "b": 6.106, "c": 9.281, "alpha": 103.92, "beta": 90.57, "gamma": 92.78}, "sites": [["Zn", "2i", 0.2348, 0.3642, 0.0989], ["Zn", "2i", 0.2522, 0.7832, 0.6375], ["B", "2i", 0.3218, 0.3181, 0.6441], ["B", "2i", 0.3172, 0.8797, 0.1695], ["O", "2i", 0.1805, 0.0886, 0.1791], ["O", "2i", 0.2483, 0.275, 0.4961], ["O", "2i", 0.2621, 0.6946, 0.0534], ["O", "2i", 0.2757, 0.5235, 0.7395], ["O", "2i", 0.4657, 0.1392, 0.6996]], "relaxed_in": "r²SCAN", "starting_structure": "a guess, made by putting other elements into another crystal's structure, and relaxing or resizing it with learned potentials"}, "values": {"static_permittivity": 11.3, "electronic_permittivity": 3.23, "ionic_permittivity": 8.06, "refractive_index": 1.8, "principal_refractive_indices": [1.74, 1.819, 1.833], "birefringence": 0.094, "reflectance_below_the_gap": 0.081, "electronic_polarisability_Å3_per_formula_unit": 8.83, "static_permittivity_tensor": [[15.2, -0.93, 0.38], [-0.93, 9.27, 0.67], [0.38, 0.67, 9.4]], "electronic_permittivity_tensor": [[3.09, -0.09, 0.07], [-0.09, 3.29, 0.06], [0.07, 0.06, 3.32]], "born_charges_e": [{"site": "Zn1", "mean": 2.4, "tensor": [[2.39, 0, 0.03], [0.02, 2.38, -0.1], [0, -0.12, 2.42]]}, {"site": "Zn2", "mean": 2.33, "tensor": [[2.41, 0.01, -0.04], [0.03, 2.28, 0.13], [-0.01, 0.1, 2.31]]}, {"site": "B1", "mean": 2.26, "tensor": [[1.05, -0.59, 0.22], [-0.6, 2.68, 0.19], [0.28, -0.03, 3.04]]}, {"site": "B2", "mean": 2.28, "tensor": [[1.5, -0.56, 0.59], [-0.66, 2.82, 0.38], [0.49, 0.67, 2.51]]}, {"site": "O1", "mean": -1.89, "tensor": [[-1.58, 0.39, 0.03], [0.42, -2.62, -0.12], [0.03, -0.12, -1.46]]}, {"site": "O2", "mean": -1.8, "tensor": [[-1.54, 0.04, -0.19], [0.08, -1.14, -0.04], [-0.16, 0, -2.72]]}, {"site": "O3", "mean": -1.88, "tensor": [[-1.48, 0, -0.1], [0.03, -1.91, -0.54], [-0.09, -0.58, -2.25]]}, {"site": "O4", "mean": -1.87, "tensor": [[-1.42, 0.21, 0.07], [0.19, -2.2, -0.45], [0.06, -0.43, -1.98]]}, {"site": "O5", "mean": -1.83, "tensor": [[-1.33, 0.49, -0.6], [0.48, -2.29, 0.55], [-0.61, 0.51, -1.88]]}], "infrared_active_frequencies_cm-1": [70, 117, 154, 181, 202, 225, 238, 259, 274, 306, 333, 375, 454, 529, 590, 663, 695, 699, 818, 1010, 1155, 1270, 1375, 1456], "permittivity_that_each_adds": [1.33, 2.01, 0.08, 0.62, 0.07, 1.14, 0.34, 0.75, 0.21, 0.3, 0.15, 0.06, 0.01, 0.01, 0.11, 0.17, 0.01, 0.04, 0.0, 0.05, 0.24, 0.1, 0.22, 0.04], "other_optical_frequencies_cm-1": [66, 88, 108, 115, 136, 173, 175, 212, 236, 262, 285, 292, 313, 351, 357, 463, 528, 608, 674, 688, 699, 834, 1016, 1183, 1274, 1367, 1423], "highest_polar_longitudinal_frequency_cm-1": 1538}, "ground_state": {"method": "r²SCAN", "program": "dft", "energy_above_hull_meV_per_atom": 53, "magnetic_order": "none"}, "notes_on_the_results": {"notes": ["Of the 8.06 that the ions add to the mean permittivity, 2.01 comes from the vibration at 117 cm⁻¹ (kinetic energy 50% O and 44% Zn), 1.33 from that at 70 cm⁻¹ (65% Zn and 32% O) and 1.14 from that at 225 cm⁻¹ (66% O and 29% Zn). The polar vibrations' mean frequency, weighted by what each adds and taken over inverse squares, is 128 cm⁻¹.", "The lowest optical vibration's kinetic energy is 48% Zn and 44% O, and the highest one's 70% B and 29% O.", "The structure's symmetry forbids piezoelectricity."]}, "run_times": {"this_property": ["r²SCAN DFPT Γ-point phonons, permittivity and Born charges with their ground state (18 atoms, 60 k-points, further k-points of its own for the field's response): 78 s on 16 vCPUs (Intel Xeon)."]}}